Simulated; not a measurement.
{"series": "Core-level shifts of the host's atoms around a guest on a site of Ga next to In on a site of Ga in wurtzite GaN", "what_changes": "the guest and the charge, and with them at times the shape or the kind of site", "about": "These values are gathered from the members' own records, and the series may have further members that aren't given here. A pair of members is compared in the methods that have both. The methods disagree on it if two put it in opposite orders, each by more than any stated margin, and it's otherwise too close to tell if one is within that margin. Signs are counted likewise. A percentage is null where the mean size is within the margin. Agreement between methods doesn't show that they're right.", "quantities": [{"quantity": "the N 1s shift of any N that is bonded to H, or else of the defect's own N, or else of the one whose bonds it changes most, or if our count of bonds finds none, of the one within 5.5 Å that has the largest initial-state shift, against its own site in the perfect crystal (or, if it's on none, the mean of the sites), in eV", "methods_and_checks": ["Each is a ΔSCF shift in VASP, with a whole core hole, on r²SCAN's structure in a cell of 156 sites, and is positive for a higher binding energy. A small v is a vacancy. This method missed its lab check: r²SCAN's shifts of hosts' atoms were a mean 56% off those measured for the same bonds at surfaces, at interfaces and in films, mostly too large at charged defects and too small at neutral ones, and its shifts of guests were 89% off. That of Si–H in silicon had the wrong sign, and no metal's line was checked."], "members": [{"member": "Al_Ga–In_Ga(0)", "note": "The N is on or near a site of its own, 1.9 Å from the nearest part of the defect, and has 1 Al at 1.87 Å, 2 Ga at 1.93 to 1.94 Å and 1 In at 2.11 Å.", "r²SCAN": -0.25, "HSE06": -0.25, "PBEsol": -0.26}, {"member": "B_Ga–In_Ga(0)", "note": "The N is on or near a site of its own, 1.6 Å from the nearest part of the defect, and has 1 B at 1.62 Å, 2 Ga at 1.98 to 1.99 Å and 1 In at 2.14 Å. Another N's initial-state shift in r²SCAN is the other way, -0.20 eV against this one's +0.09.", "r²SCAN": 0.05, "HSE06": 0.06, "PBEsol": 0.05}, {"member": "Be_Ga–In_Ga(-1)", "note": "The N is on or near a site of its own, 1.8 Å from the nearest part of the defect, and has 1 Be at 1.78 Å, 2 Ga at 1.92 to 1.93 Å and 1 In at 2.09 Å.", "r²SCAN": -0.98, "HSE06": -0.98, "PBEsol": -0.93}, {"member": "Ge_Ga–In_Ga(+1)", "note": "The N is on or near a site of its own, 1.9 Å from the nearest part of the defect, and has 1 Ge at 1.86 Å, 2 Ga at 1.97 to 1.98 Å and 1 In at 2.14 Å.", "r²SCAN": 0.77, "HSE06": 0.81, "PBEsol": 0.74}], "agreement": {"margin": 0.1, "all methods": {"on_each_member's_sign": {"agree": 3, "disagree": 0, "too_close_to_tell": 1}, "on_each_pair's_order": {"agree": 6, "disagree": 0}}, "HSE06 against r²SCAN": {"on_each_member's_sign": {"agree": 3, "disagree": 0, "too_close_to_tell": 1}, "on_each_pair's_order": {"agree": 6, "disagree": 0}, "mean_difference": 0.0125, "mean_absolute_difference_as_percent_of_the_mean_size": 2.4, "mean_absolute_difference_in_changes_between_members_as_percent_of_their_mean_size": 2.3}, "PBEsol against r²SCAN": {"on_each_member's_sign": {"agree": 3, "disagree": 0, "too_close_to_tell": 1}, "on_each_pair's_order": {"agree": 6, "disagree": 0}, "mean_difference": 0.0025, "mean_absolute_difference_as_percent_of_the_mean_size": 4.4, "mean_absolute_difference_in_changes_between_members_as_percent_of_their_mean_size": 4.5}}}]}